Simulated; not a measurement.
{"material": "P6₃mc MgTe(11-20) on Fm-3m HfO₂(110)", "family": "junctions of semiconductors and insulators", "design": {"substrate": "HfO2 Fm-3m", "film": "MgTe", "fit": 1}, "method": "One abrupt interface between two stoichiometric slabs in vacuum, at 0 K, with the film strained to the substrate. Indices are on the axes of each space group's standard setting. Each crystal was relaxed beforehand in r²SCAN+rVV10 in VASP. The learned potential PET-MAD ranked its faces and endings, and with D3 chose the arrangement, and but for magnetic metals and some other magnets set the film's thinning and inner displacements and each slab's far face, which DFT holds as they are. r²SCAN+rVV10 in our DFT code (PAW, 480 eV, dipole correction) relaxed up to 6 Å on each side of the interface, and the same atoms of each slab alone, for up to three pairs of endings. The values are those of the pair with the highest work of separation less the cost of its two cuts, which is the potential's less what the bare slabs gain in DFT. Band edges are those of the unstrained bulk crystals in HSE06, plus any spin–orbit shift from r²SCAN in VASP, lined up by the atoms' potentials in each slab's middle, and followed to the interface along any field there.", "check_against_measurements": {"summary": "The valence offsets were compared with published measurements on 103 pairs, whatever face was measured, and the conduction offsets on 40, many of them derived from measured gaps. They were 0.91 and 0.93 eV off (root mean square). Half of the valence offsets were within 0.38 eV, but 19 missed by over 1 eV, and the worst by 3.9 eV. Sorted afterwards, those with a face that is said to be made neutral by a partly filled plane, or with a warning of a field, did no better than predicting no change, and those with a gap of over 6 eV were about 1.2 eV off. The work and the dipole are unchecked. About a fifth of the library was added after this comparison: most of its magnets, ordered alloys and semimetals, every crystal of over 24 atoms, and those with Pr, Nd or a noble gas.", "properties": {"valence offset": {"bar": "missed, with a mean error in a change of 0.92 eV, against a bar of 0.35 and 1.76 for predicting no change", "least_change_taken_as_resolved": "0.95 eV"}, "conduction offset": {"bar": "missed, with a mean error in a change of 0.70 eV, against a bar of 0.35 and 1.42 for predicting no change", "least_change_taken_as_resolved": "0.95 eV"}}}, "known_limit": "Our DFT code often warns that a k-mesh, which is shifted off Γ, lacks the crystal's symmetry. For 107 bulk crystals with that warning, the HSE06 gaps were within 0.1 eV of VASP's. Its effect on the slabs is untested.", "warnings": ["Nothing tests how far the two crystals would react in time, or whether this interface could be grown. Other faces, endings or oxygen contents can give very different values."], "caution": "Some of these results are doubtful; see the notes after them.", "substrate": {"formula": "HfO2", "space_group": "Fm-3m", "lattice_lengths_A": [5.038, 5.038, 5.038], "face": "(110)", "cells_in_the_ending": 1, "outer_planes_before_relaxing": "HfO₂, HfO₂ at 1.8 Å", "on_the_relaxed_bare_face": "each element's outermost atom lies at a depth of 0.0 Å for O and 0.3 Å for Hf", "hse06_gap_eV": 5.43, "r2scan_rvv10_gap_without_spin_orbit_coupling_eV": 4.29, "spin_orbit_coupling_included": true, "bare_ionisation_energy_eV": 6.62, "bare_electron_affinity_eV": 1.19}, "film": {"formula": "MgTe", "space_group": "P6_3mc", "lattice_lengths_A": [4.554, 4.554, 7.436], "face": "(11-20)", "cells_in_the_ending": 1, "outer_planes_before_relaxing": "Mg₂Te₂, Mg₂Te₂ at 2.3 Å", "on_the_relaxed_bare_face": "each element's outermost atom lies at a depth of 0.0 Å for Te and 0.7 Å for Mg", "note": "The lattice lengths are the unstrained crystal's, and the bare levels the strained film's.", "hse06_gap_eV": 3.11, "r2scan_rvv10_gap_without_spin_orbit_coupling_eV": 3.15, "spin_orbit_coupling_included": true, "bare_ionisation_energy_eV": 6.05, "bare_electron_affinity_eV": 2.93}, "fit": "2 cells of MgTe(11-20) on 6 of HfO₂(110), with [0001] along [1-10], in 107.7 Å² and 262 atoms; the film is strained by −4.2% and −4.2% in the plane and +4.7% along its normal", "values": {"valence_offset_eV": 3.16, "conduction_offset_eV": 0.84, "work_of_separation_J_per_m2": 1.0, "shortest_distance_across_A": 1.93, "interface_dipole_eV": 2.59, "alignment": "staggered (type II), with the lower conduction edge in HfO₂ and the higher valence edge in MgTe"}, "standard_errors": {}, "definitions": {"valence_offset_eV": "The film's valence edge less the substrate's.", "conduction_offset_eV": "The film's conduction edge less the substrate's.", "work_of_separation_J_per_m2": "The energy to part the interface into two relaxed slabs, with the film still strained.", "shortest_distance_across_A": "The shortest distance between an atom of the substrate and one of the film.", "interface_dipole_eV": "How far joining raises the film's levels against the substrate's, from where a common vacuum level puts them."}, "search": ["the learned potential PET-MAD, with D3's dispersion, relaxed 32 placings, and has a work of separation of 1.15 J/m² for this one", "HfO₂ ends, before relaxing and in one cell of its face, in HfO₂, HfO₂ at 1.8 Å", "MgTe ends, before relaxing and in one cell of its face, in Mg₂Te₂, Mg₂Te₂ at 2.3 Å"], "other_endings": [], "bonding": "shortest distance across 1.93 Å (Mg–O, the film's atom first); contacts within 1.17 times their covalent radii and 0.7 Å of both atoms' shortest: Mg–O 6.5 per nm² at 1.93–2.20 Å, Te–Hf 3.7 per nm² at 2.88–3.20 Å", "structure": {"cell_A": [[7.125, 0.0, 0.0], [0.0, 15.114, 0.0], [0.0, 0.0, 50.4]], "symbols": "Hf O O Hf O O Hf O O Hf O O Hf O O Hf O O Hf O O Hf O O Hf O O Hf O O Hf O O Hf O O Hf O O Hf O O Hf O O Hf O O Hf O O Hf O O Hf O O Hf O O Hf O O Hf O O Hf O O Hf O O Hf O O Hf O O Hf O O Hf O O Hf O O Hf O O Hf O O Hf O O Hf O O Hf O O Hf O O Hf O O Hf O O Hf O O Hf O O Hf O O Hf O O Hf O O Hf O O Hf O O Hf O O Hf O O Hf O O Hf O O Hf O O Hf O O Hf O O Hf O O Hf O O Hf O O Hf O O Hf O O Hf O O Hf O O Hf O O Hf O O Hf O O Hf O O Hf O O Hf O O Hf O O Hf O O Mg Mg Te Te Mg Mg Te Te Mg Mg Te Te Mg Mg Te Te Mg Mg Te Te Mg Mg Te Te Mg Mg Te Te Mg Mg Te Te Mg Mg Te Te Mg Mg Te Te Mg Mg Te Te Mg Mg Te Te Mg Mg Te Te Mg Mg Te Te Mg Mg Te Te Mg Mg Te Te", "substrate_atoms": 198, "positions_from_the_learned_potential_A": [[3.56, 15.11, 6.78], [1.78, 1.21, 6.52], [1.78, 3.82, 6.52], [1.78, 2.52, 8.17], [3.56, 3.76, 8.35], [0.0, 1.26, 8.35], [7.12, 0.0, 10.2], [1.78, 1.26, 10.13], [1.78, 3.78, 10.13], [1.78, 2.52, 11.91], [0.0, 3.78, 11.91], [3.56, 1.26, 11.91], [0.0, 0.0, 13.69], [1.78, 1.26, 13.69], [1.78, 3.78, 13.69], [1.78, 2.52, 15.47], [0.0, 3.78, 15.47], [0.0, 1.26, 15.47], [0.0, 0.0, 17.26], [1.78, 1.26, 17.26], [1.78, 3.78, 17.26], [1.78, 2.52, 19.04], [0.0, 3.78, 19.04], [0.0, 1.26, 19.04], [0.03, 0.01, 20.79], [1.8, 1.31, 20.75], [1.8, 3.84, 20.86], [1.8, 2.61, 22.52], [7.03, 3.72, 22.52], [0.31, 1.16, 22.75], [7.04, 15.03, 24.35], [3.43, 1.22, 25.91], [1.71, 3.68, 24.3], [3.56, 5.03, 6.78], [1.78, 6.25, 6.52], [1.78, 8.86, 6.52], [1.78, 7.55, 8.17], [3.56, 8.8, 8.35], [0.0, 6.3, 8.35], [7.12, 5.04, 10.2], [1.78, 6.3, 10.13], [1.78, 8.82, 10.13], [1.78, 7.56, 11.91], [0.0, 8.82, 11.91], [3.56, 6.3, 11.91], [0.0, 5.04, 13.69], [1.78, 6.3, 13.69], [1.78, 8.82, 13.69], [1.78, 7.56, 15.47], [0.0, 8.82, 15.47], [0.0, 6.3, 15.47], [0.0, 5.04, 17.26], [1.78, 6.3, 17.26], [1.78, 8.82, 17.26], [1.78, 7.56, 19.04], [0.0, 8.82, 19.04], [0.0, 6.3, 19.04], [7.05, 5.06, 20.73], [1.8, 6.33, 20.84], [1.73, 8.86, 20.81], [1.81, 7.41, 22.6], [0.22, 8.64, 22.99], [7.07, 6.22, 22.53], [0.0, 4.99, 24.14], [1.75, 6.22, 24.34], [2.06, 9.13, 25.17], [3.56, 10.07, 6.78], [1.78, 11.29, 6.52], [1.78, 13.9, 6.52], [1.78, 12.59, 8.17], [3.56, 13.84, 8.35], [0.0, 11.34, 8.35], [7.12, 10.08, 10.2], [1.78, 11.34, 10.13], [1.78, 13.86, 10.13], [1.78, 12.59, 11.91], [0.0, 13.85, 11.91], [3.56, 11.34, 11.91], [0.0, 10.08, 13.69], [1.78, 11.34, 13.69], [1.78, 13.85, 13.69], [1.78, 12.59, 15.47], [0.0, 13.85, 15.47], [0.0, 11.34, 15.47], [0.0, 10.08, 17.26], [1.78, 11.34, 17.26], [1.78, 13.85, 17.26], [1.78, 12.59, 19.04], [0.0, 13.85, 19.04], [0.0, 11.34, 19.04], [0.02, 10.11, 20.75], [1.8, 11.42, 20.88], [1.77, 13.94, 20.91], [1.83, 12.66, 22.72], [7.03, 13.71, 22.74], [7.01, 11.13, 22.54], [0.06, 10.08, 24.39], [1.65, 11.42, 24.26], [1.8, 14.28, 24.35], [0.0, 15.11, 6.78], [5.34, 1.21, 6.52], [5.34, 3.82, 6.52], [5.35, 2.52, 8.17], [0.0, 3.76, 8.35], [3.56, 1.26, 8.35], [3.56, 0.0, 10.2], [5.34, 1.26, 10.13], [5.34, 3.78, 10.13], [5.34, 2.52, 11.91], [3.56, 3.78, 11.91], [7.12, 1.26, 11.91], [3.56, 0.0, 13.69], [5.34, 1.26, 13.69], [5.34, 3.78, 13.69], [5.34, 2.52, 15.47], [3.56, 3.78, 15.47], [3.56, 1.26, 15.47], [3.56, 0.0, 17.26], [5.34, 1.26, 17.26], [5.34, 3.78, 17.26], [5.34, 2.52, 19.04], [3.56, 3.78, 19.04], [3.56, 1.26, 19.04], [3.56, 15.1, 20.83], [5.35, 1.28, 20.98], [5.32, 3.8, 20.76], [5.31, 2.54, 22.65], [3.65, 3.77, 22.63], [3.34, 1.21, 22.78], [3.7, 15.05, 24.47], [5.41, 1.2, 24.17], [5.41, 3.73, 24.5], [0.0, 5.03, 6.78], [5.34, 6.25, 6.52], [5.34, 8.86, 6.52], [5.35, 7.55, 8.17], [0.0, 8.8, 8.35], [3.56, 6.3, 8.35], [3.56, 5.04, 10.2], [5.34, 6.3, 10.13], [5.34, 8.82, 10.13], [5.34, 7.56, 11.91], [3.56, 8.82, 11.91], [7.12, 6.3, 11.91], [3.56, 5.04, 13.69], [5.34, 6.3, 13.69], [5.34, 8.82, 13.69], [5.34, 7.56, 15.47], [3.56, 8.82, 15.47], [3.56, 6.3, 15.47], [3.56, 5.04, 17.26], [5.34, 6.3, 17.26], [5.34, 8.82, 17.26], [5.34, 7.56, 19.04], [3.56, 8.82, 19.04], [3.56, 6.3, 19.04], [3.62, 5.07, 20.75], [5.33, 6.32, 20.77], [5.39, 8.87, 21.01], [5.35, 7.59, 22.84], [3.36, 8.79, 22.72], [3.64, 6.28, 22.61], [3.55, 5.05, 24.3], [5.38, 6.21, 24.43], [5.26, 8.96, 24.31], [0.0, 10.07, 6.78], [5.34, 11.29, 6.52], [5.34, 13.9, 6.52], [5.35, 12.59, 8.17], [0.0, 13.84, 8.35], [3.56, 11.34, 8.35], [3.56, 10.08, 10.2], [5.34, 11.34, 10.13], [5.34, 13.86, 10.13], [5.34, 12.59, 11.91], [3.56, 13.85, 11.91], [7.12, 11.34, 11.91], [3.56, 10.08, 13.69], [5.34, 11.34, 13.69], [5.34, 13.85, 13.69], [5.34, 12.59, 15.47], [3.56, 13.85, 15.47], [3.56, 11.34, 15.47], [3.56, 10.08, 17.26], [5.34, 11.34, 17.26], [5.34, 13.85, 17.26], [5.34, 12.59, 19.04], [3.56, 13.85, 19.04], [3.56, 11.34, 19.04], [3.52, 10.06, 20.82], [5.3, 11.38, 20.78], [5.37, 13.9, 20.81], [5.37, 12.44, 22.55], [3.69, 13.75, 22.68], [3.6, 11.27, 22.63], [3.59, 10.14, 24.34], [5.46, 11.45, 24.5], [5.42, 13.97, 25.0], [2.04, 13.7, 43.17], [5.6, 7.77, 43.17], [6.67, 12.95, 43.88], [3.11, 8.51, 43.88], [2.46, 9.44, 41.36], [6.02, 12.02, 41.36], [6.8, 9.36, 41.27], [3.24, 12.11, 41.27], [2.38, 13.22, 38.9], [5.95, 8.23, 38.9], [6.77, 13.17, 38.9], [3.2, 8.29, 38.9], [2.38, 9.44, 36.51], [5.95, 12.01, 36.52], [6.77, 9.39, 36.51], [3.2, 12.07, 36.51], [2.38, 13.22, 34.13], [5.95, 8.23, 34.13], [6.77, 13.17, 34.13], [3.2, 8.29, 34.13], [2.34, 9.44, 31.72], [5.95, 11.97, 31.68], [6.72, 9.32, 31.74], [3.2, 12.05, 31.8], [2.31, 13.23, 29.43], [5.93, 8.05, 29.33], [6.69, 13.04, 29.28], [3.17, 8.31, 29.35], [2.05, 9.5, 27.11], [5.52, 12.42, 26.27], [6.52, 9.84, 27.26], [2.97, 12.16, 26.98], [2.04, 6.14, 43.17], [5.6, 0.21, 43.17], [6.67, 5.4, 43.88], [3.11, 0.96, 43.88], [2.46, 1.88, 41.36], [6.02, 4.47, 41.36], [6.8, 1.8, 41.27], [3.24, 4.55, 41.27], [2.38, 5.67, 38.9], [5.95, 0.68, 38.9], [6.77, 5.61, 38.9], [3.2, 0.73, 38.9], [2.38, 1.89, 36.51], [5.95, 4.46, 36.52], [6.77, 1.83, 36.51], [3.2, 4.51, 36.51], [2.38, 5.67, 34.13], [5.95, 0.68, 34.13], [6.77, 5.61, 34.13], [3.2, 0.73, 34.13], [2.42, 1.99, 31.79], [6.04, 4.58, 31.61], [6.8, 1.92, 31.83], [3.27, 4.59, 31.77], [2.28, 5.72, 29.4], [6.0, 0.51, 29.59], [6.74, 5.45, 29.15], [3.27, 0.72, 29.55], [2.44, 2.09, 27.3], [5.02, 2.4, 25.87], [7.08, 1.18, 27.06], [3.57, 4.59, 27.18]], "relaxed_positions_A": [[3.56, 15.11, 6.78], [1.78, 1.21, 6.52], [1.78, 3.82, 6.52], [1.78, 2.52, 8.17], [3.56, 3.76, 8.35], [0.0, 1.26, 8.35], [7.12, 0.0, 10.2], [1.78, 1.26, 10.13], [1.78, 3.78, 10.13], [1.78, 2.52, 11.91], [0.0, 3.78, 11.91], [3.56, 1.26, 11.91], [0.0, 0.0, 13.69], [1.78, 1.26, 13.69], [1.78, 3.78, 13.69], [1.78, 2.52, 15.47], [0.0, 3.78, 15.47], [0.0, 1.26, 15.47], [0.0, 0.0, 17.26], [1.78, 1.26, 17.26], [1.78, 3.78, 17.26], [1.78, 2.52, 19.04], [0.0, 3.78, 19.04], [0.0, 1.26, 19.04], [0.02, 0.01, 20.83], [1.8, 1.36, 20.74], [1.79, 3.88, 20.85], [1.8, 2.62, 22.52], [7.03, 3.72, 22.52], [0.3, 1.17, 22.74], [7.03, 15.04, 24.37], [3.42, 1.21, 25.89], [1.73, 3.69, 24.27], [3.56, 5.03, 6.78], [1.78, 6.25, 6.52], [1.78, 8.86, 6.52], [1.78, 7.55, 8.17], [3.56, 8.8, 8.35], [0.0, 6.3, 8.35], [7.12, 5.04, 10.2], [1.78, 6.3, 10.13], [1.78, 8.82, 10.13], [1.78, 7.56, 11.91], [0.0, 8.82, 11.91], [3.56, 6.3, 11.91], [0.0, 5.04, 13.69], [1.78, 6.3, 13.69], [1.78, 8.82, 13.69], [1.78, 7.56, 15.47], [0.0, 8.82, 15.47], [0.0, 6.3, 15.47], [0.0, 5.04, 17.26], [1.78, 6.3, 17.26], [1.78, 8.82, 17.26], [1.78, 7.56, 19.04], [0.0, 8.82, 19.04], [0.0, 6.3, 19.04], [7.06, 5.07, 20.75], [1.8, 6.38, 20.84], [1.74, 8.9, 20.77], [1.81, 7.42, 22.64], [0.2, 8.65, 22.89], [7.07, 6.21, 22.54], [-0.01, 5.0, 24.17], [1.74, 6.23, 24.34], [2.03, 9.08, 25.08], [3.56, 10.07, 6.78], [1.78, 11.29, 6.52], [1.78, 13.9, 6.52], [1.78, 12.59, 8.17], [3.56, 13.84, 8.35], [0.0, 11.34, 8.35], [7.12, 10.08, 10.2], [1.78, 11.34, 10.13], [1.78, 13.86, 10.13], [1.78, 12.59, 11.91], [0.0, 13.85, 11.91], [3.56, 11.34, 11.91], [0.0, 10.08, 13.69], [1.78, 11.34, 13.69], [1.78, 13.85, 13.69], [1.78, 12.59, 15.47], [0.0, 13.85, 15.47], [0.0, 11.34, 15.47], [0.0, 10.08, 17.26], [1.78, 11.34, 17.26], [1.78, 13.85, 17.26], [1.78, 12.59, 19.04], [0.0, 13.85, 19.04], [0.0, 11.34, 19.04], [0.02, 10.1, 20.79], [1.81, 11.46, 20.88], [1.78, 13.98, 20.89], [1.82, 12.69, 22.73], [7.03, 13.73, 22.69], [7.01, 11.14, 22.53], [0.06, 10.04, 24.39], [1.64, 11.39, 24.2], [1.8, 14.27, 24.3], [0.0, 15.11, 6.78], [5.34, 1.21, 6.52], [5.34, 3.82, 6.52], [5.35, 2.52, 8.17], [0.0, 3.76, 8.35], [3.56, 1.26, 8.35], [3.56, 0.0, 10.2], [5.34, 1.26, 10.13], [5.34, 3.78, 10.13], [5.34, 2.52, 11.91], [3.56, 3.78, 11.91], [7.12, 1.26, 11.91], [3.56, 0.0, 13.69], [5.34, 1.26, 13.69], [5.34, 3.78, 13.69], [5.34, 2.52, 15.47], [3.56, 3.78, 15.47], [3.56, 1.26, 15.47], [3.56, 0.0, 17.26], [5.34, 1.26, 17.26], [5.34, 3.78, 17.26], [5.34, 2.52, 19.04], [3.56, 3.78, 19.04], [3.56, 1.26, 19.04], [3.57, 15.11, 20.87], [5.35, 1.34, 20.96], [5.33, 3.86, 20.74], [5.32, 2.54, 22.67], [3.65, 3.75, 22.59], [3.32, 1.18, 22.77], [3.7, 15.03, 24.49], [5.39, 1.16, 24.14], [5.39, 3.72, 24.48], [0.0, 5.03, 6.78], [5.34, 6.25, 6.52], [5.34, 8.86, 6.52], [5.35, 7.55, 8.17], [0.0, 8.8, 8.35], [3.56, 6.3, 8.35], [3.56, 5.04, 10.2], [5.34, 6.3, 10.13], [5.34, 8.82, 10.13], [5.34, 7.56, 11.91], [3.56, 8.82, 11.91], [7.12, 6.3, 11.91], [3.56, 5.04, 13.69], [5.34, 6.3, 13.69], [5.34, 8.82, 13.69], [5.34, 7.56, 15.47], [3.56, 8.82, 15.47], [3.56, 6.3, 15.47], [3.56, 5.04, 17.26], [5.34, 6.3, 17.26], [5.34, 8.82, 17.26], [5.34, 7.56, 19.04], [3.56, 8.82, 19.04], [3.56, 6.3, 19.04], [3.62, 5.08, 20.78], [5.33, 6.37, 20.78], [5.38, 8.9, 20.97], [5.33, 7.58, 22.83], [3.37, 8.77, 22.67], [3.62, 6.25, 22.61], [3.52, 5.02, 24.32], [5.38, 6.21, 24.41], [5.25, 8.98, 24.25], [0.0, 10.07, 6.78], [5.34, 11.29, 6.52], [5.34, 13.9, 6.52], [5.35, 12.59, 8.17], [0.0, 13.84, 8.35], [3.56, 11.34, 8.35], [3.56, 10.08, 10.2], [5.34, 11.34, 10.13], [5.34, 13.86, 10.13], [5.34, 12.59, 11.91], [3.56, 13.85, 11.91], [7.12, 11.34, 11.91], [3.56, 10.08, 13.69], [5.34, 11.34, 13.69], [5.34, 13.85, 13.69], [5.34, 12.59, 15.47], [3.56, 13.85, 15.47], [3.56, 11.34, 15.47], [3.56, 10.08, 17.26], [5.34, 11.34, 17.26], [5.34, 13.85, 17.26], [5.34, 12.59, 19.04], [3.56, 13.85, 19.04], [3.56, 11.34, 19.04], [3.53, 10.07, 20.85], [5.29, 11.43, 20.79], [5.37, 13.96, 20.77], [5.39, 12.43, 22.63], [3.7, 13.74, 22.65], [3.62, 11.25, 22.65], [3.58, 10.17, 24.38], [5.51, 11.45, 24.51], [5.44, 13.93, 24.95], [2.08, 13.63, 43.16], [5.64, 7.7, 43.16], [6.71, 12.88, 43.87], [3.15, 8.44, 43.87], [2.5, 9.37, 41.35], [6.06, 11.95, 41.35], [6.84, 9.29, 41.26], [3.28, 12.03, 41.26], [2.42, 13.15, 38.89], [5.99, 8.16, 38.89], [6.81, 13.1, 38.89], [3.24, 8.22, 38.89], [2.42, 9.37, 36.5], [5.99, 11.94, 36.51], [6.81, 9.32, 36.5], [3.24, 11.99, 36.5], [2.42, 13.15, 34.12], [5.99, 8.16, 34.12], [6.81, 13.1, 34.12], [3.24, 8.22, 34.12], [2.4, 9.38, 31.74], [6.0, 11.91, 31.68], [6.77, 9.25, 31.7], [3.23, 12.0, 31.74], [2.32, 13.14, 29.39], [5.99, 7.96, 29.36], [6.7, 12.96, 29.19], [3.22, 8.29, 29.31], [2.03, 9.36, 27.07], [5.6, 12.39, 26.35], [6.48, 9.68, 27.18], [2.99, 12.07, 26.88], [2.08, 6.07, 43.16], [5.64, 0.14, 43.16], [6.71, 5.32, 43.87], [3.15, 0.88, 43.87], [2.5, 1.81, 41.35], [6.06, 4.39, 41.35], [6.84, 1.73, 41.26], [3.28, 4.48, 41.26], [2.42, 5.59, 38.89], [5.99, 0.61, 38.89], [6.81, 5.54, 38.89], [3.24, 0.66, 38.89], [2.42, 1.82, 36.5], [5.99, 4.38, 36.51], [6.81, 1.76, 36.5], [3.24, 4.44, 36.5], [2.42, 5.59, 34.12], [5.99, 0.61, 34.12], [6.81, 5.54, 34.12], [3.24, 0.66, 34.12], [2.47, 1.91, 31.81], [6.11, 4.51, 31.6], [6.85, 1.84, 31.79], [3.33, 4.52, 31.74], [2.32, 5.7, 29.47], [6.05, 0.44, 29.58], [6.8, 5.37, 29.06], [3.3, 0.63, 29.52], [2.46, 2.05, 27.34], [5.0, 2.42, 25.9], [7.1, 1.17, 27.01], [3.55, 4.57, 27.17]], "largest_force_eV_per_A": 0.03}, "notes_on_the_results": {"warnings": ["The joined cell has rearranged, moving an atom of O in HfO₂ by 2.2 Å and an atom of Mg in MgTe by 2.4 Å, and another search could end elsewhere.", "The crystals have begun to react or mix, and the values include that. These atoms have lost at least half of their shortest bonds to their own crystal, and are bonded to the other: 1 O of HfO₂ (from Hf to Mg)."]}, "run_times": ["structure search with the learned potential PET-MAD and D3 (262 atoms): 1,123 s on 16 vCPUs (AMD EPYC).", "r²SCAN+rVV10 potentials and edges of a bulk crystal in our DFT code, 2 runs (3 to 4 atoms): 7 to 13 s each on 16 vCPUs (AMD EPYC, Intel Xeon).", "HSE06 band edges of a bulk crystal in our DFT code, 2 runs (3 to 4 atoms): 8 to 11 s each on 16 vCPUs (AMD EPYC, Intel Xeon).", "r²SCAN+rVV10 relaxation of a slab in our DFT code, 3 runs (64 to 262 atoms): 29 to 3,025 s each on 16 vCPUs (AMD EPYC, Intel Xeon).", "r²SCAN+rVV10 single point of a slab in our DFT code, 3 runs (64 to 262 atoms): 87 to 1,101 s each on 16 vCPUs (AMD EPYC, Intel Xeon)."]}